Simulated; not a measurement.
{"formula": "Li4TcH6", "space_group": "C2/c", "property": "effective masses", "method": {"name": "r²SCAN without spin–orbit coupling or phonons, as the bare bands' conductivity masses, averaged over each edge's carriers at 300 K", "program": "The DFT code and BoltzTraP2 26.3.1", "known_error": "We have no test on magnets or on bands as narrow as its holes', whose masses depend strongly on the functional, and whose real carriers often hop as small polarons."}, "notes": ["A carrier's mass is the harmonic mean over directions.", "The distance to the next band is the least at one k-point, among the states within 0.1 eV of the edge.", "A density-of-states mass is that of one band with both spins which would hold as many carriers.", "The moments are held in their order, which a real crystal may have lost at 300 K. Another order, even of nearly the same energy, can halve or double a heavy mass.", "Coordinates of k are in the reciprocal axes of the conventional cell.", "The remaining notes are on the crystal's structure and ground state.", "r²SCAN can choose the wrong magnetic order, or give one to a crystal that really has none."], "caution": "Some of these results are doubtful; see the notes after them.", "structure": {"cell": {"a": 8.294, "b": 8.154, "c": 5.746, "beta": 91.15}, "sites": [["Li", "4e", 0, 0.1194, 0.25], ["Li", "4e", 0, 0.7611, 0.25], ["Li", "8f", 0.1715, 0.4234, 0.4076], ["Tc", "4c", 0.25, 0.25, 0], ["H", "8f", 0.0705, 0.362, 0.0414], ["H", "8f", 0.1222, 0.0797, 0.9441], ["H", "8f", 0.2397, 0.2887, 0.6971]], "relaxed_in": "r²SCAN", "starting_structure": "a guess, made by putting other elements into another crystal's structure, and relaxing or resizing it with learned potentials"}, "values": {"electron_mass_mₑ": 3.0, "electron_masses_by_direction_mₑ": {"at 20° from the normal to the ab plane": 1.7, "along b": 4.3, "at 14° from [10−1]": 5.3}, "electron_density_of_states_mass_mₑ": 2.5, "effective_density_of_conduction_states_at_300_K_per_cm3": 9.8e+19, "conduction_bottom_at": "zone-boundary point k = (1, 0, 0)", "distance_to_the_next_conduction_band_of_its_spin_eV": 0.29, "distance_to_the_conduction_bottom_of_the_other_spin_eV": 1.91, "hole_mass_mₑ": 7.5, "hole_masses_by_direction_mₑ": {"at 12° from a": 4.9, "along b": 9.6, "at 12° from the normal to the ab plane": 10}, "hole_density_of_states_mass_mₑ": 6.9, "effective_density_of_valence_states_at_300_K_per_cm3": 4.6e+20, "valence_top_at": "near k = (0.71, 0, −0.45)", "distance_to_the_next_valence_band_of_its_spin_eV": 0.0, "distance_to_the_valence_top_of_the_other_spin_eV": 0.45}, "ground_state": {"method": "r²SCAN", "program": "dft", "energy_above_hull_meV_per_atom": 47, "magnetic_order": "ferromagnetic", "kind_of_order_is_decided_in_this_method": false}, "notes_on_the_results": {"notes": ["The gap of these bands, 0.51 eV, is well under HSE06's, 1.54, but HSE06 can overstate the gaps of such compounds, so either may be the nearer.", "The real crystal may be a metal, without these band edges.", "The remaining notes are on the crystal's structure and ground state.", "The crystal's relaxation began in space group R-3c with 22 atoms in the primitive cell, and didn't keep that symmetry.", "The magnetic order is undecided, since the lowest states are too close to rank with confidence.", "The gap depends on the order: in r²SCAN and on the same k-points, another state, with opposed spins and no net moment, has a gap that is 0.21 eV wider.", "Without a U, the gap in r²SCAN of a compound with moments on an open d shell can be several times too narrow."]}, "run_times": {"this_property": ["r²SCAN single point with band energies, 5 runs (22 atoms, 200 k-points, spin-polarised): from 11 s (bands at 266 k-points) to 36 s (bands at 320 k-points) on 16 vCPUs, summing to 1.8 min.", "BoltzTraP2, band interpolation and Boltzmann transport (22 atoms, 7 bands, 586 irreducible k-points): 7 s on 4 vCPUs (AMD EPYC).", "Together these used 28 vCPU-minutes."]}}